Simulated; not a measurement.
{"formula": "Ni2CoSe4", "space_group": "Imma", "property": "plasma frequency and Fermi velocity", "method": {"name": "r²SCAN", "program": "The DFT code and BoltzTraP2 26.3.1", "known_error": "In our tests on 28 metals, its plasma frequencies missed the measured ones by 13% in the median and were mostly too high, most of all in the magnets Fe and FeSn, at 1.7 and 2.6 times the measured."}, "notes": ["BoltzTraP2 interpolated the bands from 171 irreducible k-points. The sums over the Fermi surface are at 300 K, without spin–orbit coupling. The plasma frequency is Drude's, unscreened. All electrons are taken to have one mean free path λ, which isn't calculated. Correlations that make electrons heavier are left out."], "caution": "The crystal's structure or ground state is in some doubt; see the notes after the results.", "values": {"plasma_frequency_eV": 3.03, "rms_fermi_velocity_1e5_m_per_s": 3.84, "resistivity_times_mean_free_path_1e-16_ohm_m2": 21.6, "lowest_plasma_frequency_eV": 2.98, "highest_plasma_frequency_eV": 3.11, "resistivity_times_mean_free_path_along_best_axis_1e-16_ohm_m2": 21.1, "resistivity_times_mean_free_path_along_worst_axis_1e-16_ohm_m2": 22.1}, "structure": {"cell": {"a": 6.943, "b": 7.022, "c": 9.865}, "sites": [["Ni", "4a", 0, 0, 0], ["Ni", "4e", 0, 0.25, 0.626], ["Co", "4c", 0.25, 0.25, 0.25], ["Se", "8h", 0, 0.0205, 0.2429], ["Se", "8i", 0.2345, 0.25, 0.0101]], "relaxed_in": "r²SCAN", "starting_structure": "a guess, made by putting other elements into another crystal's structure, and relaxing or resizing it with learned potentials"}, "ground_state": {"method": "r²SCAN", "program": "dft", "energy_above_hull_meV_per_atom": 0, "magnetic_order": "none"}, "notes_on_the_results": {"notes": ["The plasma frequency is 3.11 eV along b, 3.00 along a and 2.98 along c, with a root mean square of 3.03. On their own k-mesh, these sums have 0.41 states per eV and atom at the Fermi level.", "The resistivity times λ is 21.1 × 10⁻¹⁶ Ω m² along b, 21.4 along a and 22.1 along c, with a harmonic mean of 21.6.", "The remaining notes are on the crystal's structure and ground state.", "Learned potentials relaxed some other structures of this formula and put them higher, and DFT didn't calculate them, so one may still be lower."]}, "run_times": {"this_property": ["r²SCAN single point with band energies, 3 runs (14 atoms, 192 k-points): from 14 s (bands at 171 k-points) to 21 s (bands at 320 k-points) on 16 vCPUs, summing to 51 s.", "BoltzTraP2, band interpolation and Boltzmann transport, 2 runs (14 atoms, 6 bands): 2 s (58 irreducible k-points) and 3 s (171 irreducible k-points) on 4 vCPUs (Intel Xeon).", "Together these used 14 vCPU-minutes."]}}